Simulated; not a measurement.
{"formula": "Ca2MnGa3", "space_group": "Cmcm", "property": "magnetic ground state among collinear orders", "method": {"name": "r²SCAN", "program": "dft", "known_error": "On metals of V to Ni other than oxides and halides in our tests, it told rightly whether a magnet has a net moment or is an antiferromagnet in 82 of 96, made strong magnets' net moments 14% too large on average, and gave moments to 13 of 22 that have no magnetic order. Its competing phases and elements may have used any of our builds. Put on one zero, their energies agreed within 0.13 meV per atom in nine of ten, but about one magnetic run in fifty ended in another state."}, "notes": ["The moments are spins alone, and a site's is that within a sphere whose radius is about 0.4 of its atom's shortest bond.", "Plain r²SCAN's moments in the antiferromagnetic metals that we tested were about right where the measured ones are large, but 1 to 2 μB too high where those are about 2 μB or less. Plain r²SCAN also gives moments, small or large, to many metals that have no magnetic order."], "caution": "Some of these results are doubtful; see the notes after them.", "values": {"magnetic_order": "antiferromagnetic", "kind_of_order_is_decided_in_this_method": true, "net_moment_μB_per_formula_unit": 0.0, "site_moments_μB": {"Ca": [0.06, -0.06], "Mn": [3.8, -3.8]}, "list_of_orders": [{"order": "the ground state's order (spins opposed in all of the Mn–Mn pairs at 5.40 Å and all at 5.46 Å)", "energy_meV_per_magnetic_atom": -49}, {"order": "spins opposed in half of the Mn–Mn pairs at 5.40 Å and all at 5.46 Å", "energy_meV_per_magnetic_atom": -28}, {"order": "spins opposed in half of the Mn–Mn pairs at 5.40 Å and half at 5.46 Å", "energy_meV_per_magnetic_atom": -10.5}, {"order": "spins opposed in none of the Mn–Mn pairs at 5.40 Å and half at 5.46 Å", "energy_meV_per_magnetic_atom": -6.2}, {"order": "parallel spins", "energy_meV_per_magnetic_atom": 0}]}, "structure": {"cell": {"a": 5.695, "b": 9.184, "c": 9.244}, "sites": [["Ca", "8f", 0, 0.3333, 0.0669], ["Mn", "4c", 0, 0.8513, 0.25], ["Ga", "4a", 0, 0, 0], ["Ga", "8g", 0.2339, 0.5943, 0.25]], "relaxed_in": "r²SCAN", "starting_structure": "a guess, made by putting other elements into another crystal's structure, and relaxing or resizing it with learned potentials"}, "ground_state": {"method": "r²SCAN", "program": "dft", "energy_above_hull_meV_per_atom": 37}, "notes_on_the_results": {"notes": ["By their coarse meshes of k-points, the list's energies can be several meV off.", "Spins are opposed in all of the Mn–Mn pairs at 5.37 Å and in all at 5.40 Å. The spins form alternating (101) layers, 2.4 Å apart.", "This is the lowest state found from nine collinear starts. The list's distances and energies, per Mn, are from rougher runs with fewer k-points, on the structure relaxed from parallel spins. With the two compared states relaxed and with the full k-points, this state lies 65 meV per Mn below parallel spins. The list leaves out further states, from −4.6 up."]}}